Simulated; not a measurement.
{"series": "Single impacts of Ar at 35 eV on Mo(110), along the normal, aimed at point 1 of an evenly scattered sequence", "what_changes": "the surface's ending or coverage, and with it the atoms at the aim", "about": "These values are gathered from the members' own records, and the series may have further members that aren't given here. A pair of members is compared in the methods that have both. The methods disagree on it if two put it in opposite orders, each by more than any stated margin, and it's otherwise too close to tell if one is within that margin. Signs are counted likewise. A percentage is null where the mean size is within the margin. Agreement between methods doesn't show that they're right.", "quantities": [{"quantity": "the share of its energy that the projectile takes away, in %", "methods_and_checks": [{"for": ["Mo(110), with half a layer of O in threefold hollows (2×1)"], "about": "Each value is from one trajectory of a neutral atom into a slab at rest, by Born–Oppenheimer dynamics in VASP in the functional that is named. It hasn't been checked against measurements. The periodic cells are small, which can change what leaves and the damage. Such cells were tested against much larger ones with Ar, on a learned potential. Where either cell lost an atom off its top, both lost as many in about 70%. The counts of broken bonds differed by 28% of their mean. Bonds are judged by distance."}, {"for": ["bare Mo(110)"], "about": "Each value is from one trajectory of a neutral atom into a slab at rest, by Born–Oppenheimer dynamics in VASP in the functional that is named. In r²SCAN this method passed our check against measured scattering and trapping of noble gases on Pt and W, which doesn't test damage or sputtering. The periodic cells are small, which can change what leaves and the damage. Such cells were tested against much larger ones with Ar, on a learned potential. Where either cell lost an atom off its top, both lost as many in about 70%. The counts of broken bonds differed by 28% of their mean. Bonds are judged by distance."}], "members": [{"member": "Mo(110), with half a layer of O in threefold hollows (2×1)", "note": "In r²SCAN: The Ar is reflected, and keeps 8.26 eV (23.6% of its energy). Nothing else leaves within 362 fs. No bond is left broken or new.", "r²SCAN": 23.6}, {"member": "bare Mo(110)", "note": "In r²SCAN: The Ar is reflected, and keeps 10.30 eV (29.4% of its energy). Nothing else leaves within 197 fs. No bond is left broken or new.", "r²SCAN": 29.4}]}, {"quantity": "the projectile's greatest depth beneath the top layer of Mo atoms, in Å", "methods_and_checks": [{"for": ["Mo(110), with half a layer of O in threefold hollows (2×1)"], "about": "Each value is from one trajectory of a neutral atom into a slab at rest, by Born–Oppenheimer dynamics in VASP in the functional that is named. It hasn't been checked against measurements. That layer's height is the one above which the slab at rest has about one such atom per 30 Å²."}, {"for": ["bare Mo(110)"], "about": "Each value is from one trajectory of a neutral atom into a slab at rest, by Born–Oppenheimer dynamics in VASP in the functional that is named. In r²SCAN this method passed our check against measured scattering and trapping of noble gases on Pt and W, which doesn't test damage or sputtering. That layer's height is the one above which the slab at rest has about one such atom per 30 Å²."}], "members": [{"member": "Mo(110), with half a layer of O in threefold hollows (2×1)", "note": "Its highest Mo, which is bonded to 10 Mo and 2 O, lies 0.0 Å above that layer, and its highest atom of any kind 1.1 Å.", "r²SCAN": -0.68}, {"member": "bare Mo(110)", "note": "Its highest Mo, which is bonded to 10 Mo, lies 0.0 Å above that layer, and its highest atom of any kind 0.0 Å.", "r²SCAN": -0.79}]}, {"quantity": "the greatest kinetic energy of any of the slab's atoms, in eV", "methods_and_checks": [{"for": ["Mo(110), with half a layer of O in threefold hollows (2×1)"], "about": "Each value is from one trajectory of a neutral atom into a slab at rest, by Born–Oppenheimer dynamics in VASP in the functional that is named. It hasn't been checked against measurements."}, {"for": ["bare Mo(110)"], "about": "Each value is from one trajectory of a neutral atom into a slab at rest, by Born–Oppenheimer dynamics in VASP in the functional that is named. In r²SCAN this method passed our check against measured scattering and trapping of noble gases on Pt and W, which doesn't test damage or sputtering."}], "members": [{"member": "Mo(110), with half a layer of O in threefold hollows (2×1)", "r²SCAN": 10.86}, {"member": "bare Mo(110)", "r²SCAN": 13.01}]}, {"quantity": "the potential energy at the step with the greatest force on the projectile, in eV", "methods_and_checks": ["Single points in VASP on structures from one r²SCAN trajectory for each member, counted from the slab at rest and the projectile far away. All the methods share those structures, and what an impact leaves is partly chance, so their agreement doesn't make a jump between members a trend. No such energy has been checked against a measurement."], "members": [{"member": "Mo(110), with half a layer of O in threefold hollows (2×1)", "r²SCAN": 18.83, "r²SCAN+rVV10": 18.61, "PBEsol": 17.73, "RPBE": 19.51}, {"member": "bare Mo(110)", "r²SCAN": 19.23, "r²SCAN+rVV10": 19.02, "PBEsol": 18.16, "RPBE": 19.89}], "agreement": {"margin": 0.2, "all methods": {"on_each_member's_sign": {"agree": 2, "disagree": 0}, "on_each_pair's_order": {"agree": 1, "disagree": 0}}, "r²SCAN+rVV10 against r²SCAN": {"on_each_member's_sign": {"agree": 2, "disagree": 0}, "on_each_pair's_order": {"agree": 1, "disagree": 0}, "mean_difference": -0.215, "mean_absolute_difference_as_percent_of_the_mean_size": 1.1, "mean_absolute_difference_in_changes_between_members_as_percent_of_their_mean_size": 2.5}, "PBEsol against r²SCAN": {"on_each_member's_sign": {"agree": 2, "disagree": 0}, "on_each_pair's_order": {"agree": 1, "disagree": 0}, "mean_difference": -1.08, "mean_absolute_difference_as_percent_of_the_mean_size": 5.7, "mean_absolute_difference_in_changes_between_members_as_percent_of_their_mean_size": 7.5}, "RPBE against r²SCAN": {"on_each_member's_sign": {"agree": 2, "disagree": 0}, "on_each_pair's_order": {"agree": 1, "disagree": 0}, "mean_difference": 0.67, "mean_absolute_difference_as_percent_of_the_mean_size": 3.5, "mean_absolute_difference_in_changes_between_members_as_percent_of_their_mean_size": 5.0}}}]}